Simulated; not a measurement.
{"material": "P4/mmm Ba₂Nb₅O₉(001) on P-43m Cu₃NbSe₄(100)", "family": "metals on semiconductors and insulators", "design": {"substrate": "Cu3NbSe4", "film": "Ba2Nb5O9", "fit": 1}, "method": "One abrupt interface between two stoichiometric slabs in vacuum, at 0 K, with the film strained to the substrate. Indices are on the axes of each space group's standard setting. Each crystal was relaxed beforehand in r²SCAN+rVV10 in VASP. The learned potential PET-MAD ranked its faces and endings, and with D3 chose the arrangement, and but for magnetic metals and some other magnets set the film's thinning and inner displacements and each slab's far face, which DFT holds as they are. r²SCAN+rVV10 in our DFT code (PAW, 480 eV, dipole correction) relaxed up to 6 Å on each side of the interface, and the same atoms of each slab alone, for up to three pairs of endings. The values are those of the pair with the highest work of separation less the cost of its two cuts, which is the potential's less what the bare slabs gain in DFT. That pair's bare substrate is then looked up in a table, made once beforehand, of the slabs that this library's calculations relaxed for the same cut of that face. The lowest in the same cell and on the same k-mesh is taken, unless one on another mesh, or in a smaller cell that tiles this one, is clearly lower. Any with more paired anions is passed over. The table's slab is run as it stands, in this cell and on this k-mesh, and here it's 0.21 J/m² lower than the search's own. So the work of separation, the substrate's bare levels and the dipole are that slab's. The bare film is the search's own, and may not be its lowest. The field that carries the joined cell's band edges to the interface is still fitted with the search's own slab. Band edges are those of the unstrained bulk crystals in HSE06, plus any spin–orbit shift, lined up by the atoms' potentials in each slab's middle, and followed to the interface along any field there. The spin–orbit shifts of Cu₃NbSe₄ are from r²SCAN in VASP.", "check_against_measurements": {"summary": "The barriers were compared with published measurements on 249 pairs, whatever face was measured and with a pair's two barriers related by its measured gap, and were 0.45 eV off for electrons and 0.53 for holes (root mean square), with the largest misses on wide gaps. Their differences between two substrates under one metal beat predicting none, though for electrons only narrowly without the gaps of over 5 eV, but those between two metals on one substrate didn't: they were 0.44 eV off against 0.38, though 70% of those measured at 0.2 eV or more had the right sign. The works were compared with those of 62 pairs, mostly from liquid drops on ceramics or glass and then raised by 28% (the median by which the solid metals' calculated surface energies exceed their liquids' measured surface tensions), and were 0.76 J/m² too high on average, most of all on nitrides, SiC and diamond, and their differences were worse than predicting none (1.04 against 0.54 J/m²). The dipole is unchecked. Where two metals' barriers were calculated to differ by 0.65 eV or more, the measured difference was typically a third of that, so a ranking of metals is the calculation's, and may not hold in real contacts. The 25 electron barriers that were calculated at 0.6 eV or less, with 1.5 eV or more for holes, were 0.5 eV too low on average. About a fifth of the library was added after this comparison: most of its magnets, ordered alloys and semimetals, every crystal of over 24 atoms, and those with Pr, Nd or a noble gas. Eleven electron barriers with those metals, seven of them Cr's, were then 0.77 eV off, or 0.43 without Cr on BN, which was 2.2 eV too low. Three more were stopped unfinished.", "properties": {"electron barrier": {"bar": "missed, with an error in a change of substrate of 0.63 eV, against a bar of 0.40 and 1.31 for predicting no change", "least_change_taken_as_resolved": "0.65 eV"}, "hole barrier": {"bar": "missed, with an error in a change of substrate of 0.80 eV, against a bar of 0.40 and 1.71 for predicting no change", "least_change_taken_as_resolved": "0.8 eV"}}, "failed": {"a barrier's change between two metals on one substrate": "an error of 0.44 eV, against a bar of 0.40 and 0.38 for predicting no change", "work of separation": "an error in a change of 1.04 J/m², against a bar of 0.45 and 0.54 for predicting no change"}}, "known_limit": "Against measurements of liquid metals on crystals with a gap, this method's works of separation did worse than predicting no change. They are those of ideal, clean faces, and can be many times the measured ones, above all on diamond, SiC and nitrides.", "warnings": ["Nothing tests how far the two crystals would react in time, or whether this interface could be grown. Other faces, endings or oxygen contents can give very different values."], "caution": "Some of these results are doubtful; see the notes after them.", "substrate": {"formula": "Cu3NbSe4", "space_group": "P-43m", "lattice_lengths_A": [5.622, 5.622, 5.622], "face": "(100)", "cells_in_the_ending": 2, "outer_planes_before_relaxing": "Cu, Se₄ at 1.4 Å, Cu₄Nb₂ at 2.8 Å", "on_the_relaxed_bare_face": "each element's outermost atom lies at a depth of 0.0 Å for Se, 1.4 Å for Cu and 1.4 Å for Nb", "hse06_gap_eV": 2.15, "r2scan_rvv10_gap_without_spin_orbit_coupling_eV": 1.51, "spin_orbit_coupling_included": true, "bare_ionisation_energy_eV": 6.2, "bare_electron_affinity_eV": 4.06}, "film": {"formula": "Ba2Nb5O9", "space_group": "P4/mmm", "lattice_lengths_A": [4.168, 4.168, 12.203], "face": "(001)", "cells_in_the_ending": 1, "outer_planes_before_relaxing": "BaO, NbO₂ at 2.1 Å", "on_the_relaxed_bare_face": "each element's outermost atom lies at a depth of 0.0 Å for Ba, 0.1 Å for O and 2.0 Å for Nb", "note": "The lattice lengths are the unstrained crystal's, and the bare levels the strained film's.", "bare_work_function_eV": 2.43}, "fit": "4 cells of Ba₂Nb₅O₉(001) on 2 of Cu₃NbSe₄(100), with [010] along [011], in 63.2 Å² and 128 atoms; the film is strained by −4.6% and −4.6% in the plane and +3.3% along its normal", "values": {"electron_barrier_eV": 0.3, "hole_barrier_eV": 1.85, "work_of_separation_J_per_m2": 0.97, "shortest_distance_across_A": 1.88, "interface_dipole_eV": -1.93}, "standard_errors": {}, "definitions": {"electron_barrier_eV": "The substrate's conduction edge less the Fermi level.", "hole_barrier_eV": "The Fermi level less the substrate's valence edge.", "work_of_separation_J_per_m2": "The energy to part the interface into two relaxed slabs, with the film still strained.", "shortest_distance_across_A": "The shortest distance between an atom of the substrate and one of the film.", "interface_dipole_eV": "How far joining raises the film's levels against the substrate's, from where a common vacuum level puts them."}, "search": ["the learned potential PET-MAD, with D3's dispersion, relaxed 32 placings of 2 pairs of endings, and has a work of separation of 1.60 J/m² for this one, against its own bare slabs", "Cu₃NbSe₄(100) is made neutral by a partly filled outer plane, and ends, before relaxing and in 2 cells of its face, in Cu, Se₄ at 1.4 Å, Cu₄Nb₂ at 2.8 Å", "Ba₂Nb₅O₉ ends, before relaxing and in one cell of its face, in BaO, NbO₂ at 2.1 Å"], "other_endings": ["with Ba₂Nb₅O₉ ending in NbO₂, Nb₂O at 2.1 Å, the search's own cells rank 0.12 J/m² behind in the same DFT, and that pair was taken no further"], "bonding": "shortest distance across 1.88 Å (O–Cu, the film's atom first); contacts within 1.17 times their covalent radii and 0.7 Å of both atoms' shortest: O–Cu 1.6 per nm² at 1.88 Å, Ba–Se 12.7 per nm² at 3.46–3.53 Å", "structure": {"cell_A": [[5.622, 5.622, 0.0], [-5.622, 5.622, 0.0], [0.0, 0.0, 48.0]], "symbols": "Cu Se Se Se Se Cu Cu Nb Cu Cu Nb Se Se Se Se Cu Cu Se Se Se Se Cu Cu Nb Cu Cu Nb Se Se Se Se Cu Cu Se Se Se Se Cu Cu Nb Cu Cu Nb Se Se Se Se Cu Cu Se Se Se Se Cu Cu Nb Cu Cu Nb Se Se Se Se Cu O O Nb Nb Nb O Nb O O Ba O Nb O O O Ba O O Nb Nb Nb O Nb O O Ba O Nb O O O Ba O O Nb Nb Nb O Nb O O Ba O Nb O O O Ba O O Nb Nb Nb O Nb O O Ba O Nb O O O Ba", "substrate_atoms": 64, "positions_from_the_learned_potential_A": [[2.8, 2.81, 6.9], [-1.38, 9.87, 8.03], [1.37, 1.38, 8.03], [-1.38, 4.24, 8.01], [1.38, 7.0, 8.01], [0.01, 8.38, 9.43], [2.76, 5.63, 9.43], [2.81, 2.81, 9.48], [-0.01, 2.86, 9.43], [-2.77, 5.61, 9.43], [2.81, 8.43, 9.34], [1.39, 4.22, 10.87], [-1.4, 7.01, 10.87], [1.41, 9.83, 10.8], [4.21, 7.03, 10.8], [2.81, 2.81, 12.22], [2.81, 8.43, 12.22], [-1.4, 9.85, 13.62], [1.4, 1.4, 13.62], [-1.4, 4.23, 13.62], [1.4, 7.02, 13.62], [0.0, 8.43, 15.04], [2.81, 5.62, 15.04], [2.81, 2.81, 15.04], [0.0, 2.81, 15.04], [-2.81, 5.62, 15.04], [2.81, 8.43, 15.04], [1.4, 4.23, 16.45], [-1.4, 7.02, 16.45], [-4.23, 4.23, 16.45], [-1.4, 1.4, 16.45], [2.81, 2.81, 17.85], [2.81, 8.43, 17.85], [-1.4, 9.85, 19.24], [1.4, 1.4, 19.24], [-1.4, 4.23, 19.24], [1.4, 7.02, 19.24], [0.0, 8.43, 20.66], [2.81, 5.62, 20.66], [2.81, 2.81, 20.66], [0.0, 2.81, 20.66], [-2.81, 5.62, 20.66], [2.81, 8.43, 20.66], [1.4, 4.23, 22.07], [-1.4, 7.02, 22.07], [-4.23, 4.23, 22.07], [-1.4, 1.4, 22.07], [-2.81, 8.44, 23.47], [-2.81, 2.82, 23.43], [-1.4, 9.83, 24.89], [-4.2, 7.03, 24.89], [-1.38, 4.23, 24.8], [1.4, 7.01, 24.8], [0.01, 8.39, 26.22], [2.77, 5.62, 26.21], [-2.8, 8.43, 26.32], [0.02, 2.86, 26.22], [-2.75, 5.63, 26.22], [-2.8, 2.81, 26.16], [1.36, 4.28, 27.67], [-1.34, 6.97, 27.68], [-4.25, 4.26, 27.64], [-1.35, 1.36, 27.64], [-2.8, 2.81, 28.77], [1.41, 4.22, 41.1], [-4.21, 7.03, 41.1], [-2.8, 8.44, 41.0], [1.42, 4.21, 38.99], [-4.21, 7.02, 39.0], [0.01, 2.81, 38.82], [-2.81, 8.43, 36.88], [1.41, 4.21, 36.8], [-4.21, 7.02, 36.81], [0.0, 2.81, 34.78], [-2.81, 8.43, 34.71], [-2.81, 8.43, 32.66], [1.42, 4.22, 32.68], [1.41, 1.41, 32.67], [-2.81, 8.43, 30.71], [0.07, 2.81, 30.42], [-1.4, 1.4, 41.1], [-1.4, 9.84, 41.1], [-5.61, 5.62, 41.0], [-1.4, 1.4, 38.99], [-1.4, 9.84, 39.0], [2.82, 5.62, 38.82], [-5.62, 5.62, 36.88], [-1.4, 1.4, 36.8], [-1.4, 9.84, 36.81], [2.82, 5.62, 34.78], [-5.62, 5.62, 34.7], [-5.62, 5.62, 32.63], [4.21, 7.02, 32.67], [-1.4, 9.83, 32.67], [-0.0, 11.24, 30.69], [2.81, 5.56, 30.42], [-1.4, 7.03, 41.1], [-1.4, 4.22, 41.1], [0.01, 5.62, 41.0], [-1.4, 7.02, 38.99], [-1.4, 4.21, 39.0], [-2.81, 5.62, 38.82], [0.01, 5.62, 36.88], [-1.4, 7.02, 36.8], [-1.4, 4.21, 36.81], [-2.81, 5.62, 34.79], [0.0, 5.62, 34.7], [0.01, 5.62, 32.64], [-1.41, 7.02, 32.68], [-1.4, 4.2, 32.65], [0.0, 5.62, 30.7], [-2.8, 5.68, 30.43], [-4.21, 4.22, 41.1], [1.41, 7.03, 41.1], [-2.8, 2.81, 41.0], [-4.21, 4.21, 38.99], [1.41, 7.02, 39.0], [0.01, 8.43, 38.82], [-2.81, 2.81, 36.88], [-4.21, 4.21, 36.8], [1.41, 7.02, 36.81], [0.01, 8.43, 34.78], [-2.81, 2.81, 34.68], [-2.81, 2.81, 32.66], [-4.2, 4.22, 32.66], [1.41, 7.03, 32.66], [2.81, 8.43, 30.66], [-0.06, 8.43, 30.42]], "relaxed_positions_A": [[2.8, 2.81, 6.9], [-1.38, 9.87, 8.03], [1.37, 1.38, 8.03], [-1.38, 4.24, 8.01], [1.38, 7.0, 8.01], [0.01, 8.38, 9.43], [2.76, 5.63, 9.43], [2.81, 2.81, 9.48], [-0.01, 2.86, 9.43], [-2.77, 5.61, 9.43], [2.81, 8.43, 9.34], [1.39, 4.22, 10.87], [-1.4, 7.01, 10.87], [1.41, 9.83, 10.8], [4.21, 7.03, 10.8], [2.81, 2.81, 12.22], [2.81, 8.43, 12.22], [-1.4, 9.85, 13.62], [1.4, 1.4, 13.62], [-1.4, 4.23, 13.62], [1.4, 7.02, 13.62], [0.0, 8.43, 15.04], [2.81, 5.62, 15.04], [2.81, 2.81, 15.04], [0.0, 2.81, 15.04], [-2.81, 5.62, 15.04], [2.81, 8.43, 15.04], [1.4, 4.23, 16.45], [-1.4, 7.02, 16.45], [-4.23, 4.23, 16.45], [-1.4, 1.4, 16.45], [2.81, 2.81, 17.85], [2.81, 8.43, 17.85], [-1.4, 9.85, 19.24], [1.4, 1.4, 19.24], [-1.4, 4.23, 19.24], [1.4, 7.02, 19.24], [0.0, 8.43, 20.66], [2.81, 5.62, 20.66], [2.81, 2.81, 20.66], [0.0, 2.81, 20.66], [-2.81, 5.62, 20.66], [2.81, 8.43, 20.66], [1.4, 4.23, 22.07], [-1.4, 7.02, 22.07], [-4.23, 4.23, 22.07], [-1.4, 1.4, 22.07], [-2.81, 8.43, 23.49], [-2.81, 2.81, 23.43], [-1.41, 9.83, 24.88], [-4.21, 7.03, 24.88], [-1.38, 4.24, 24.78], [1.38, 7.01, 24.78], [-0.0, 8.38, 26.22], [2.76, 5.62, 26.22], [-2.81, 8.43, 26.35], [0.01, 2.87, 26.22], [-2.75, 5.63, 26.22], [-2.81, 2.81, 26.18], [1.34, 4.28, 27.67], [-1.34, 6.96, 27.67], [-4.27, 4.27, 27.64], [-1.35, 1.35, 27.63], [-2.81, 2.81, 28.79], [1.41, 4.22, 41.14], [-4.21, 7.03, 41.14], [-2.81, 8.44, 41.03], [1.41, 4.21, 39.02], [-4.21, 7.03, 39.03], [0.0, 2.81, 38.85], [-2.81, 8.43, 36.91], [1.41, 4.21, 36.84], [-4.21, 7.03, 36.84], [0.01, 2.81, 34.78], [-2.81, 8.43, 34.74], [-2.81, 8.43, 32.69], [1.41, 4.22, 32.71], [1.4, 1.41, 32.69], [-2.81, 8.43, 30.75], [0.06, 2.81, 30.53], [-1.4, 1.41, 41.14], [-1.4, 9.84, 41.14], [-5.62, 5.63, 41.03], [-1.4, 1.4, 39.02], [-1.4, 9.84, 39.03], [2.82, 5.62, 38.85], [-5.62, 5.62, 36.91], [-1.4, 1.4, 36.84], [-1.4, 9.84, 36.84], [2.82, 5.62, 34.78], [-5.62, 5.62, 34.72], [-5.62, 5.62, 32.66], [4.21, 7.02, 32.68], [-1.4, 9.83, 32.7], [0.0, 11.24, 30.72], [2.81, 5.56, 30.53], [-1.4, 7.03, 41.14], [-1.4, 4.22, 41.14], [0.01, 5.63, 41.03], [-1.4, 7.02, 39.02], [-1.4, 4.21, 39.03], [-2.81, 5.62, 38.85], [0.0, 5.62, 36.91], [-1.4, 7.03, 36.84], [-1.4, 4.21, 36.84], [-2.81, 5.62, 34.78], [0.0, 5.62, 34.73], [0.0, 5.62, 32.66], [-1.41, 7.02, 32.71], [-1.4, 4.21, 32.67], [0.0, 5.62, 30.73], [-2.81, 5.68, 30.53], [-4.21, 4.22, 41.14], [1.41, 7.03, 41.14], [-2.81, 2.82, 41.03], [-4.21, 4.21, 39.02], [1.41, 7.03, 39.03], [0.0, 8.43, 38.85], [-2.81, 2.81, 36.91], [-4.21, 4.21, 36.84], [1.41, 7.03, 36.84], [0.0, 8.43, 34.78], [-2.81, 2.81, 34.7], [-2.81, 2.81, 32.7], [-4.21, 4.21, 32.68], [1.41, 7.03, 32.67], [2.81, 8.43, 30.67], [-0.06, 8.43, 30.53]], "largest_force_eV_per_A": 0.017}, "notes_on_the_results": {"warnings": ["Cu₃NbSe₄'s bare levels, and so the dipole, are those of its partly filled plane, and may be far from a real surface's. So may the line-up, where the crystals hardly bond.", "Alone, the slab of Cu₃NbSe₄ has rearranged, moving an atom of Cu by 4.0 Å. Its bare levels are that slab's, and the work is measured against it.", "The method joins the film to the table's slab again only where under 0.5 J/m² of work is left, so this joined cell is the search's own, and may not be the lowest. A lower one would have a higher work, and could have another line-up and dipole.", "The comparison with measurements had each search's own bare slabs and joined cell, so it doesn't test a work that is found this way."]}, "run_times": ["structure search with the learned potential PET-MAD and D3 (128 atoms): 255 s on 16 vCPUs (AMD EPYC).", "r²SCAN+rVV10 potentials and edges of a bulk crystal in our DFT code (8 atoms): 6 s on 16 vCPUs (AMD EPYC).", "HSE06 band edges of a bulk crystal in our DFT code (8 atoms): 23 s on 16 vCPUs (AMD EPYC).", "r²SCAN+rVV10 relaxation of a slab in our DFT code, 2 runs (64 to 128 atoms): 58 to 501 s each on 16 vCPUs (AMD EPYC).", "r²SCAN+rVV10 single point of a slab in our DFT code, 2 runs (64 to 128 atoms): 215 to 804 s each on 16 vCPUs (AMD EPYC).", "r²SCAN+rVV10 relaxation of a slab in our DFT code, 3 runs (64 to 128 atoms): 136 to 3,276 s each on 16 vCPUs (AMD EPYC).", "r²SCAN+rVV10 single point of a slab in our DFT code, 3 runs (64 to 128 atoms): 108 to 3,102 s each on 16 vCPUs (AMD EPYC).", "r²SCAN+rVV10 single point of the table's slab in our DFT code (64 atoms): 110 s on 16 vCPUs (Intel Xeon).", "HSE06 band edges of Cu₃NbSe₄, at listed points and over the zone, in our DFT code (8 atoms): 19 s on 16 vCPUs (AMD EPYC)."]}